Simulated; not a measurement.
{"formula": "Ra2InTaO6", "space_group": "Fm-3m", "property": "effective masses", "method": {"name": "r²SCAN without spin–orbit coupling or phonons, as the bare bands' conductivity masses, averaged over each edge's carriers at 300 K", "program": "The DFT code and BoltzTraP2 26.3.1", "known_error": "In our tests against HSE06 with spin–orbit coupling, r²SCAN's mean masses were 8% off for the electrons of 12 semiconductors and 13% off for the holes of nine, which were mostly too light."}, "notes": ["The distance to the next band is the least at one k-point, among the states within 0.1 eV of the edge.", "Spin–orbit coupling on its heavy atoms can change the masses markedly.", "The remaining notes are on the crystal's structure and ground state.", "Nearly all the compounds of Ra from which the hull is built are copies of like elements' compounds, so a missing competing phase is likelier than usual.", "In a wide-gap oxide of Ti, V, Nb, Ta, Mo or W, the gap in r²SCAN is typically 0 to 15% below the measured edge of absorption, by our tests."], "values": {"electron_mass_mₑ": 0.47, "electron_density_of_states_mass_mₑ": 0.93, "effective_density_of_conduction_states_at_300_K_per_cm3": 2.3e+19, "conduction_bottom_at": "X", "distance_to_the_next_conduction_band_eV": 0.08, "hole_mass_mₑ": 2.3, "hole_density_of_states_mass_mₑ": 11, "effective_density_of_valence_states_at_300_K_per_cm3": 8.7e+20, "valence_top_at": "Γ", "distance_to_the_next_valence_band_eV": 0.0}, "structure": {"cell": {"a": 8.396}, "sites": [["Ra", "8c", 0.25, 0.25, 0.25], ["In", "4a", 0, 0, 0], ["Ta", "4b", 0.5, 0.5, 0.5], ["O", "24e", 0.2615, 0, 0]], "relaxed_in": "r²SCAN", "starting_structure": "a guess, made by putting other elements into another crystal's structure, with its cell estimated from like compounds, by learned potentials and a fit to DFT's volumes"}, "ground_state": {"method": "r²SCAN", "program": "dft", "energy_above_hull_meV_per_atom": 0, "magnetic_order": "none"}, "notes_on_the_results": {"notes": ["Three bands meet at the valence top, to within 5 meV."]}, "run_times": {"this_property": ["r²SCAN single point with band energies, 3 runs (10 atoms, 4×4×4 k-mesh): from 3 s (bands at 20 k-points) to 11 s (bands at 112 k-points) on 4 vCPUs (AMD EPYC), summing to 17 s.", "r²SCAN single point with band energies, 4 runs (10 atoms, 4×4×4 k-mesh): from 6 s (bands at 320 k-points) to 18 s (bands at 248 k-points) on 16 vCPUs, summing to 41 s.", "BoltzTraP2, band interpolation and Boltzmann transport (10 atoms, 10 bands, 524 irreducible k-points): 19 s on 4 vCPUs (Intel Xeon).", "Together these used 13 vCPU-minutes."]}}